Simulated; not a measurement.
{"series": "The (100) films of CoSi2 (fluorite) with both faces ending in Si, with O on the upper face", "what_changes": "the thickness", "about": "These values are gathered from the members' own records, and the series may have further members that aren't given here. A pair of members is compared in the methods that have both. The methods disagree on it if two put it in opposite orders, each by more than any stated margin, and it's otherwise too close to tell if one is within that margin. Signs are counted likewise. A percentage is null where the mean size is within the margin. Agreement between methods doesn't show that they're right.", "quantities": [{"quantity": "the ballistic conductance per area along [011], in 1/(fΩ m²)", "methods_and_checks": ["Plane-wave DFT in VASP, for perfect, free-standing cuts through the crystal, relaxed in r²SCAN, and scaled to each other method's lattice. The cover has one atom in each repeat of the bare film, or 7.1 per nm². It's perfectly ordered, so it changes the bands but scatters nothing. Its atoms lie 3.8 Å apart, in rows that are 3.8 Å apart and run at 0° to [011] and 45° to [001]. Sizes are nominal. The ballistic conductance counts the open channels at 300 K, and isn't a resistivity. It hasn't been checked against measurements."], "members": [{"member": "0.71 nm, of Co2OSi6", "r²SCAN": 0.665, "PBEsol": 0.667, "RPBE": 0.645}, {"member": "1.24 nm, of Co4OSi10", "note": "It has moments in r²SCAN, unlike the bulk in these runs. r²SCAN tends to overestimate a metal's moments, so they may be too large or spurious.", "r²SCAN": 0.561, "PBEsol": 0.6, "RPBE": 0.55}], "agreement": {"margin": 0.02, "all methods": {"on_each_member's_sign": {"agree": 2, "disagree": 0}, "on_each_pair's_order": {"agree": 1, "disagree": 0}}, "PBEsol against r²SCAN": {"on_each_member's_sign": {"agree": 2, "disagree": 0}, "on_each_pair's_order": {"agree": 1, "disagree": 0}, "mean_difference": 0.0205, "mean_absolute_difference_as_percent_of_the_mean_size": 3.3, "mean_absolute_difference_in_changes_between_members_as_percent_of_their_mean_size": 35.6}, "RPBE against r²SCAN": {"on_each_member's_sign": {"agree": 2, "disagree": 0}, "on_each_pair's_order": {"agree": 1, "disagree": 0}, "mean_difference": -0.0155, "mean_absolute_difference_as_percent_of_the_mean_size": 2.5, "mean_absolute_difference_in_changes_between_members_as_percent_of_their_mean_size": 8.7}}}, {"quantity": "the ballistic conductance per area along [001], in 1/(fΩ m²)", "methods_and_checks": ["Plane-wave DFT in VASP, for perfect, free-standing cuts through the crystal, relaxed in r²SCAN, and scaled to each other method's lattice. The cover has one atom in each repeat of the bare film, or 7.1 per nm². It's perfectly ordered, so it changes the bands but scatters nothing. Its atoms lie 3.8 Å apart, in rows that are 3.8 Å apart and run at 0° to [011] and 45° to [001]. Sizes are nominal. The ballistic conductance counts the open channels at 300 K, and isn't a resistivity. It hasn't been checked against measurements."], "members": [{"member": "0.71 nm, of Co2OSi6", "r²SCAN": 0.64, "PBEsol": 0.653, "RPBE": 0.641}, {"member": "1.24 nm, of Co4OSi10", "note": "It has moments in r²SCAN, unlike the bulk in these runs. r²SCAN tends to overestimate a metal's moments, so they may be too large or spurious.", "r²SCAN": 0.561, "PBEsol": 0.586, "RPBE": 0.543}], "agreement": {"margin": 0.02, "all methods": {"on_each_member's_sign": {"agree": 2, "disagree": 0}, "on_each_pair's_order": {"agree": 1, "disagree": 0}}, "PBEsol against r²SCAN": {"on_each_member's_sign": {"agree": 2, "disagree": 0}, "on_each_pair's_order": {"agree": 1, "disagree": 0}, "mean_difference": 0.019, "mean_absolute_difference_as_percent_of_the_mean_size": 3.2, "mean_absolute_difference_in_changes_between_members_as_percent_of_their_mean_size": 15.2}, "RPBE against r²SCAN": {"on_each_member's_sign": {"agree": 2, "disagree": 0}, "on_each_pair's_order": {"agree": 1, "disagree": 0}, "mean_difference": -0.0085, "mean_absolute_difference_as_percent_of_the_mean_size": 1.6, "mean_absolute_difference_in_changes_between_members_as_percent_of_their_mean_size": 24.1}}}, {"quantity": "the adsorption energy over half a molecule, in eV", "methods_and_checks": ["Plane-wave DFT in VASP, for perfect, free-standing cuts through the crystal, relaxed in r²SCAN, and scaled to each other method's lattice. The cover has one atom in each repeat of the bare film, or 7.1 per nm². It's perfectly ordered, so it changes the bands but scatters nothing. Its atoms lie 3.8 Å apart, in rows that are 3.8 Å apart and run at 0° to [011] and 45° to [001]. Sizes are nominal. The ballistic conductance counts the open channels at 300 K, and isn't a resistivity. It hasn't been checked against measurements."], "members": [{"member": "0.71 nm, of Co2OSi6", "r²SCAN": -3.29, "PBEsol": -3.24, "RPBE": -2.84}, {"member": "1.24 nm, of Co4OSi10", "note": "It has moments in r²SCAN, unlike the bulk in these runs. r²SCAN tends to overestimate a metal's moments, so they may be too large or spurious.", "r²SCAN": -3.38, "PBEsol": -3.28, "RPBE": -2.9}], "agreement": {"margin": 0.03, "all methods": {"on_each_member's_sign": {"agree": 2, "disagree": 0}, "on_each_pair's_order": {"agree": 1, "disagree": 0}}, "PBEsol against r²SCAN": {"on_each_member's_sign": {"agree": 2, "disagree": 0}, "on_each_pair's_order": {"agree": 1, "disagree": 0}, "mean_difference": 0.075, "mean_absolute_difference_as_percent_of_the_mean_size": 2.2, "mean_absolute_difference_in_changes_between_members_as_percent_of_their_mean_size": 55.6}, "RPBE against r²SCAN": {"on_each_member's_sign": {"agree": 2, "disagree": 0}, "on_each_pair's_order": {"agree": 1, "disagree": 0}, "mean_difference": 0.465, "mean_absolute_difference_as_percent_of_the_mean_size": 13.9, "mean_absolute_difference_in_changes_between_members_as_percent_of_their_mean_size": 33.3}}}]}